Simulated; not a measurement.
{"title": "Diffusion of Ni through ordered Ta₄N₃, as an interstitial", "series": ["Guests in ordered Ta₄N₃, between the sites", "Ni in conducting nitrides, between the sites"], "method": "Plane-wave PAW DFT in our DFT code, in a neutral periodic cell of the ideal crystal, of fixed size, at 0 K, with no zero-point energy or spin–orbit coupling. The learned potentials PET-MAD-S 1.6 and PET-OMat-S 1.0 proposed starting structures, and give none of the values. r²SCAN relaxed them with quicker settings: a 2×2×2 k-mesh, a smearing of 0.2 eV, coarser grids, larger cores for a host's late metals, and plane waves that fade out around 390 eV. r²SCAN's energies are single points at those structures, on a 6×6×6 mesh (interpolated from a coarser one) with that cutoff at 510 eV and a search for lower electronic and magnetic states, and are extrapolated from a smearing of 0.1 eV to none. PBEsol, RPBE and optB86b-vdW gave single points on the coarse mesh, with spin only where r²SCAN has moments and with those structures stretched to each one's own lattice, and take r²SCAN's correction for the mesh. HSE06 did likewise at r²SCAN's lattice, for r²SCAN's lowest form and highest saddle alone, though a hybrid on so coarse a mesh is unreliable in a conductor. Tantalum has 13 valence electrons.", "search": "As the barrier was high, each potential first led a narrow search of its own. Since a low form had been set aside, a wider search let a displaced atom go about 6.1 Å from the guest, in place of 4.7. That one is kept, and with the quicker settings its highest saddle lay 0.35 eV lower in r²SCAN. In it the potential found 33 forms and tried 152 paths between them. Over all the searches, r²SCAN made 82 relaxations, screened the saddles that could matter by single points, and made 48 climbing-image elastic bands, from bent starts. No saddle's vibrations were calculated. The search lets the guest push out a host atom that stays near, but adds no other defect to the ideal crystal. This is diffusion through the perfect lattice, while in a real film grain boundaries are often much faster.", "definitions": "The migration barrier is the highest saddle of the lowest path found on which the guest can travel without end, over the defect's lowest form. The highest saddle over the guest's own element is the solution energy plus the barrier. The guest comes from face-centred cubic Ni, whose atoms' moments, in μB, are 0.7 in r²SCAN, 0.6 in PBEsol, 0.7 in RPBE and 0.6 in optB86b-vdW. A relaxation volume is by how much the defect would swell the crystal at a fixed shape (which the bulk modulus also assumes), and directions are on the conventional cell's three axes.", "known_errors": "Interstitials' barriers in compounds haven't been checked against measurements. In tests, a final mesh 1.6 times as dense moved 9 barriers by 0.01 eV on average (0.4% of their size, and 0.03 eV at most), and 21 vacancies' formation energies by 0.03 eV on average (1.4% of their size, and 0.13 eV at most). Cells of twice the size moved 14 barriers by 0.09 eV on average (3.0% of their size, and 0.39 eV at most), and 12 vacancies' formation energies by 0.07 eV on average (2.3% of their size, and 0.29 eV at most). VASP in our DFT code's place moved 7 barriers by 0.01 eV on average (0.3% of their size, and 0.02 eV at most), and 4 vacancies' formation energies by 0.01 eV on average (0.3% of their size, and 0.02 eV at most). The search can miss a lower path or form. Of 53 routes that a test searched again, twice as hard and with other potentials, 4 ended with a saddle or a resting form over 0.1 eV lower, and 2 with one that much higher, by up to 23% of the barrier. ", "host": {"name": "ordered Ta₄N₃", "structure": "Nb₄N₃ type, which is rock salt with ordered vacancies on a quarter of the nitrogen sites", "space_group": "I4/mmm (139)", "r²SCAN lattice constants, Å": [4.381, 4.381, 8.578], "r²SCAN bulk modulus, GPa": 324, "supercell": "112 sites, at least 12.26 Å from their images", "formation energy, eV per atom": {"r²SCAN": -1.06, "PBEsol": -1.1, "RPBE": -0.75, "optB86b-vdW": -1.09}, "r²SCAN mean Bader charges, e": {"Ta": 1.41, "N": -1.89}}, "values": {"migration barrier, eV": {"r²SCAN": 4.04, "PBEsol": 4.37, "RPBE": 3.95, "optB86b-vdW": 4.17, "HSE06": 4.35}, "solution energy, eV": {"r²SCAN": 2.43, "PBEsol": 2.2, "RPBE": 2.33, "optB86b-vdW": 2.17}, "highest saddle over the guest's own element, eV": {"r²SCAN": 6.47, "PBEsol": 6.57, "RPBE": 6.29, "optB86b-vdW": 6.34}, "directions": "That barrier is for travel within the (0 0 1) plane or any equivalent.", "migration barrier in all three dimensions (an upper bound), eV": {"r²SCAN": 4.3, "PBEsol": 4.55, "RPBE": 4.04, "optB86b-vdW": 4.39}, "agreement": "r²SCAN, PBEsol, RPBE and optB86b-vdW put the migration barrier from 3.95 to 4.37 eV, a spread of 10% of r²SCAN's value."}, "rates": {"about": "Each is log₁₀ of a rate in s⁻¹, as ν exp(−E/kT) with that functional's energy. ν is 5.3 THz, the frequency in a sine-shaped well of the limiting hop's r²SCAN height, length and mass. That leaves out the entropy and the number of equivalent hops, which can add two or more decades, and an error of 0.1 eV is 0.75 decades at 400 °C.", "one interstitial's passages over the highest saddle": {"100 °C": {"r²SCAN": -41.9, "PBEsol": -46.3, "RPBE": -40.7, "optB86b-vdW": -43.6}, "400 °C": {"r²SCAN": -17.5, "PBEsol": -20.0, "RPBE": -16.9, "optB86b-vdW": -18.5}, "800 °C": {"r²SCAN": -6.3, "PBEsol": -7.8, "RPBE": -5.9, "optB86b-vdW": -6.9}}}, "the lowest form, in r²SCAN": {"form": "The guest lies off the sites, 1.99 Å from the nearest.", "guest's nearest atoms' distances, Å": {"Ta": [2.25, 2.25, 2.36, 2.36, 2.36, 2.36]}, "guest's Bader charge, e": -1.4, "guest's Bader volume, Å³": 13.3, "guest's moment, μB": 0.0, "relaxation volume, Å³": 10.6, "atoms around the guest (x y z from it, Å)": "Ta 0.00 0.00 2.25; Ta 0.00 0.00 -2.25; Ta 0.00 2.36 0.00; Ta -2.36 0.00 0.00; Ta 0.00 -2.36 0.00; Ta 2.36 0.00 0.00; N 2.20 0.00 2.14; N 0.00 2.20 -2.14; N 0.00 -2.20 -2.14; N 2.20 0.00 -2.14; N 0.00 2.20 2.14; N 0.00 -2.20 2.14; N -2.20 0.00 -2.14; N -2.20 0.00 2.14; N 2.19 -2.19 0.00; N 2.19 2.19 0.00; N -2.19 -2.19 0.00; N -2.19 2.19 0.00"}, "the highest saddle, in r²SCAN": {"on a hop in which": "the guest moves 3.05 Å", "guest's nearest atoms' distances, Å": {"Ta": [2.12, 2.13, 2.48, 2.59, 2.65, 2.66], "N": [2.72]}, "guest's Bader charge, e": -0.97, "guest's Bader volume, Å³": 12.8, "guest's moment, μB": 0.0, "relaxation volume, Å³": 14.5, "atoms around the guest (x y z from it, Å)": "Ta 0.00 -1.56 -1.43; Ta 0.08 1.59 1.40; Ta -2.00 -1.05 1.02; Ta 2.11 -1.02 1.09; Ta -2.14 1.11 -1.09; Ta 2.16 1.11 -1.08; N -2.20 1.21 1.06; N 2.22 -1.11 -1.22; N -2.21 -1.12 -1.26; N 2.26 1.24 1.07; Ta 0.08 -1.04 3.01; Ta 0.02 -3.17 0.95; Ta 0.01 1.13 -3.12"}, "path": {"about": "Energies here are r²SCAN's with the quicker settings, over form A, which is the lowest with the final ones. These hops can be repeated without end, and each round advances the guest by 4.38 Å along [0 1 0] on average.", "forms": {"A": {"energy, eV": 0.0, "form": "The guest lies off the sites, 1.99 Å from the nearest."}, "B": {"energy, eV": 3.07, "form": "The guest lies off the sites, 1.93 Å from the nearest. Empty or shared site: N (3.0 Å from the guest). An atom of N (3.6 Å from the guest) lies off the sites, 1.89 Å from an atom of Ta."}, "C": {"energy, eV": 0.98, "form": "The guest lies off the sites, 1.98 Å from the nearest. Empty or shared site: N (3.1 Å from the guest). An atom of N (5.3 Å from the guest) lies off the sites, 2.11 Å from an atom of Ta."}, "D": {"energy, eV": 2.07, "form": "The guest is on a site of N, 0.04 Å from its centre. An atom of N (3.1 Å from the guest) lies off the sites, 2.13 Å from an atom of Ta."}}, "hops": [{"from": "A", "to": "B", "in which": "an atom of N moves 1.75 Å", "top, eV": 3.32}, {"from": "B", "to": "C", "in which": "an atom of N moves 1.77 Å", "top, eV": 3.47}, {"from": "C", "to": "D", "in which": "the guest moves 3.05 Å", "top, eV": 4.14}, {"from": "D", "to": "C", "in which": "the guest moves 3.05 Å", "top, eV": 4.14}, {"from": "C", "to": "B", "in which": "an atom of N moves 1.77 Å", "top, eV": 3.47}, {"from": "B", "to": "A", "in which": "an atom of N moves 1.75 Å", "top, eV": 3.32}]}, "notes_on_the_results": {"doubts": ["In r²SCAN this ideal crystal would gain by forming vacancies at any chemical potentials, so a real one probably differs from it, and nothing is given for an equilibrium."]}, "run_times": ["r²SCAN relaxation of the perfect supercell, in our DFT code (112 atoms): 73 s on 16 vCPUs (AMD EPYC).", "r²SCAN single points at the full cutoff, on the fine mesh with a search for lower electronic states, and on the coarse mesh, in our DFT code, 3 runs (112 to 113 atoms): 1,028 to 1,548 s each on 16 vCPUs (AMD EPYC, Intel Xeon).", "single points in PBEsol, RPBE, optB86b-vdW, in our DFT code, 2 runs (112 to 113 atoms): 108 to 616 s each on 8 vCPUs (AMD EPYC).", "relaxations of a reference crystal or molecule in each functional, in our DFT code, 8 runs (1 to 7 atoms): 5 to 128 s each on 8 vCPUs (AMD EPYC).", "a search for forms and paths with the learned potential PET-MAD-S 1.6, which only proposes structures, 2 runs (113 atoms): 3,169 to 3,809 s each on 8 vCPUs (AMD EPYC).", "a stretch of the search for the lowest path, which is many r²SCAN relaxations and elastic bands, in our DFT code, 13 runs (113 atoms): 1,690 to 3,411 s each on 16 vCPUs (AMD EPYC, Intel Xeon).", "a search for forms and paths with the learned potential PET-OMat-S 1.0, which only proposes structures (113 atoms): 1,768 s on 8 vCPUs (Intel Xeon).", "r²SCAN single points at the full cutoff, on the fine mesh with a search for lower electronic states, and on the coarse mesh, in our DFT code (113 atoms): 1,130 s on 32 vCPUs (AMD EPYC).", "single points in HSE06, in our DFT code (113 atoms): 61 s on one H100."]}